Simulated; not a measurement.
{"title": "Diffusion of F through RuAl, as an interstitial", "series": ["F in intermetallic compounds, between the sites", "Light impurities in RuAl, between the sites"], "method": "Plane-wave PAW DFT in VASP 6.6.1, in a neutral periodic cell of the ideal crystal, of fixed size, with no spin–orbit coupling. The supercells have no spin, though PBEsol tested the guest's main structures for a moment. The learned potentials PET-MAD-S 1.6 and PET-OMat-S 1.0 proposed structures and shaped the optimiser's steps, and give none of the values. r²SCAN relaxed them with quicker settings: a coarse 2×2×2 k-mesh, a smearing of 0.2 eV, a cutoff of 400 eV, and softer PAW datasets, some with fewer semicore shells. Those also gave the guest's force constants, by central differences with the host held still. Its final energies are single points at 500 eV, with the recommended or harder datasets, on a 5×5×5 mesh in the coarse mesh's density (Harris's energy), extrapolated from a smearing of 0.1 eV to none. For those each structure was given any symmetry that it had within 0.1 Å, and stretched to those datasets' lattice, which was relaxed at 800 eV. r²SCAN+rVV10, PBEsol and RPBE gave single points at those structures on the coarse mesh, stretched to each one's own lattice (for r²SCAN+rVV10 only to first order, by the pressure), and take r²SCAN's correction for the mesh and its force constants. Each relaxed its own gases and elements.", "search": "Between them the potentials found 8 forms and tried 97 paths. r²SCAN's runs on those that could matter numbered 11 for single points, 4 for relaxations and 9 for searches for saddles. Each new saddle that converged was followed down to its ends. Twenty random cases were searched again, harder and from another seed but with the same potentials. They gave no path that was over 0.02 eV (1%) lower. The guest may push out a host atom that stays near, but the crystal has no other defect. In a real film, grain boundaries are often much faster than the lattice.", "definitions": "A migration barrier is the highest saddle of the lowest path found on which the guest can travel without end in those directions, over its lowest form. Directions are on the conventional cell's three axes. The diffusivity is a lone interstitial's, from harmonic transition-state theory for each hop found, summed over the crystal's network of them. It counts only the guest's own vibrations, and leaves out the host's, tunnelling, recrossing, expansion, melting and changes of phase. The theory fails where a barrier is under a few kT, and an error of 0.1 eV is 0.75 decades at 400 °C. The activation energy and D₀ are those of the tangent to ln D against 1/kT. The permeability is the interstitials' steady flux times a film's thickness, with 1 bar of each named gas on one side and no guest on the other. It assumes a dilute solution, surfaces in equilibrium with the gases, and that no compound of the guest forms, so under a reactive gas it's only a coefficient, to be scaled down to the guest's real activity. A relaxation volume is the defect's swelling of the crystal at a fixed shape: the rise in the cell's pressure times its volume, over the bulk modulus for an even scaling of the perfect crystal. A free crystal's can differ much where the crystal is anisotropic or its atoms shift under pressure, and a small one even in sign. The strain energy is roughly what the even swelling would release, and hasn't been taken off.", "known_errors": "We found no sound measurement for this sort of guest and host, so these values are unchecked. In tests, a still finer mesh moved barriers by up to 0.04 eV (3%) in eight cases, harder datasets at 600 eV by up to 0.01 eV (1%) in six, and a self-consistent density by as much in five. The fine mesh's own correction can be 0.2 eV (about 10%), so the path that the coarse one chose may not be quite the lowest. The cell's size wasn't tested. Relaxation volumes come from the coarse mesh, and were up to 12% off for five interstitials, and probably about 20% for copper's vacancy, though one doubtful test gave 50%. A hop that seemed to lie well under the highest had only one single point, which can miss its top.", "doubts": ["Some of these results are doubtful; see the notes after them."], "host": {"name": "RuAl", "structure": "CsCl type", "space_group": "Pm-3m (221)", "r²SCAN lattice constants, Å": [2.983, 2.983, 2.983], "r²SCAN bulk modulus, under a uniform stretch with no relaxation, GPa": 222, "supercell": "108 sites, about 13 Å or more from their images", "formation energy, eV per atom": {"r²SCAN": -0.72, "r²SCAN+rVV10": -0.71, "PBEsol": -0.63, "RPBE": -0.64}, "r²SCAN mean Bader charges, e": {"Ru": -2.05, "Al": 2.05}}, "traps": "In r²SCAN, the Al vacancy binds this guest by 3.09 eV. That vacancy isn't a plain one: when alone a host atom takes another element's site, and with the guest a host atom takes another element's site. In r²SCAN, the Ru vacancy binds this guest by 3.00 eV. With vacancies in equilibrium, r²SCAN has at most about 10^-10 of the guests as interstitials at 400 °C. So a measured diffusivity would be that much lower, unless the guest moves faster with vacancies, which wasn't calculated. Such traps lower the effective diffusivity, but not the steady permeation by interstitials.", "values": {"migration barrier in all three dimensions, eV": {"static": {"r²SCAN": 0.11, "r²SCAN+rVV10": 0.11, "PBEsol": 0.09, "RPBE": 0.12}, "with zero-point energies": {"r²SCAN": 0.09, "r²SCAN+rVV10": 0.09, "PBEsol": 0.07, "RPBE": 0.11}}, "agreement": "r²SCAN, r²SCAN+rVV10, PBEsol and RPBE put the lowest static barrier from 0.09 to 0.12 eV, a spread of 27% of r²SCAN's value.", "diffusivity": {"log₁₀ D, with D in m²/s": {"100 °C": {"r²SCAN": -8.5, "r²SCAN+rVV10": -8.5, "PBEsol": -8.5, "RPBE": -8.8}, "400 °C": {"r²SCAN": -8.0, "r²SCAN+rVV10": -8.0, "PBEsol": -8.0, "RPBE": -8.2}, "800 °C": {"r²SCAN": -7.7, "r²SCAN+rVV10": -7.7, "PBEsol": -7.8, "RPBE": -7.9}}, "activation energy at 400 °C, eV": {"r²SCAN": 0.09, "r²SCAN+rVV10": 0.09, "PBEsol": 0.08, "RPBE": 0.11}, "log₁₀ D₀ at 400 °C, with D₀ in m²/s": {"r²SCAN": -7.3, "r²SCAN+rVV10": -7.3, "PBEsol": -7.4, "RPBE": -7.4}}, "log₁₀ of the permeability, in atoms m⁻¹ s⁻¹": {"under F₂": {"100 °C": {"r²SCAN": 4.6, "r²SCAN+rVV10": 4.9, "PBEsol": 0.2, "RPBE": -2.1}, "400 °C": {"r²SCAN": 10.6, "r²SCAN+rVV10": 10.8, "PBEsol": 8.1, "RPBE": 6.9}, "800 °C": {"r²SCAN": 13.4, "r²SCAN+rVV10": 13.6, "PBEsol": 11.9, "RPBE": 11.1}}, "under HF and H₂": {"100 °C": {"r²SCAN": -32.8, "r²SCAN+rVV10": -32.5, "PBEsol": -36.9, "RPBE": -37.8}, "400 °C": {"r²SCAN": -10.3, "r²SCAN+rVV10": -10.1, "PBEsol": -12.6, "RPBE": -13.1}, "800 °C": {"r²SCAN": 0.2, "r²SCAN+rVV10": 0.4, "PBEsol": -1.2, "RPBE": -1.5}}}}, "the lowest form, in r²SCAN": {"form": "The guest lies 1.59 Å from the nearest site, which is one of Ru.", "guest's nearest atoms' distances, Å": {"Al": [1.91, 1.91], "Ru": [2.13, 2.13]}, "guest's Bader charge, e": -0.96, "guest's Bader volume, Å³": 8.6, "quanta of the guest's vibrations, meV": [35, 35, 55], "relaxation volume, Å³": 15.2, "strain energy of the fixed cell, eV": 0.11, "atoms around the guest (x y z from it, Å)": "Al -1.04 0.00 1.60; Al -1.04 0.00 -1.60; Ru 0.66 -2.03 0.00; Ru 0.66 2.03 0.00; Al 2.12 0.00 -1.56; Al 2.12 0.00 1.56; Ru -2.44 1.54 0.00; Ru -2.44 -1.54 0.00; Ru 0.57 1.51 2.92; Ru 0.57 -1.51 2.92; Ru 0.57 1.51 -2.92; Ru 0.57 -1.51 -2.92"}, "the highest saddle for travel in all three dimensions, in r²SCAN": {"on a hop in which": "the guest moves 0.79 Å", "form": "The guest lies 1.54 Å from the nearest site, which is one of Ru.", "guest's nearest atoms' distances, Å": {"Al": [1.88, 2.24, 2.24], "Ru": [2.12, 2.12]}, "guest's Bader charge, e": -0.97, "guest's Bader volume, Å³": 8.7, "quanta of the guest's vibrations across the path, meV": [39, 60], "relaxation volume, Å³": 15.4, "strain energy of the fixed cell, eV": 0.11, "atoms around the guest (x y z from it, Å)": "Al 0.00 1.33 -1.33; Ru -2.07 -0.32 0.32; Ru 2.07 -0.32 0.32; Al 0.00 -1.82 -1.30; Al 0.00 1.30 1.82; Al 0.00 -1.83 1.83; Ru 1.53 -0.27 -2.68; Ru 1.53 2.68 0.27; Ru -1.53 -0.27 -2.68; Ru -1.53 2.68 0.27"}, "path": {"about": "These hops can be repeated without end, with any steps between forms that differ by under 0.35 Å, which are taken to have no barrier and aren't listed. Energies here are r²SCAN's with the quicker settings, which can be 0.1 eV or more off, over form A, which is the lowest. A form with no energy wasn't fully relaxed in DFT, and its shape may be a learned potential's.", "forms": {"A": {"energy, eV": 0.0, "form": "The guest lies 1.59 Å from the nearest site, which is one of Ru.", "guest's nearest atoms' distances, Å": {"Al": [1.91, 1.91], "Ru": [2.13, 2.13]}}}, "hops": [{"from": "A", "to": "A", "in which": "the guest moves 0.79 Å", "top, eV": 0.07}, {"from": "A", "to": "A", "in which": "the guest moves 1.32 Å", "top, eV": 0.14}]}, "notes_on_the_results": {"doubts": ["With zero-point energies the barrier is under 2 kT at 400 °C, so the diffusivities are only rough."]}, "run_times": ["a perfect crystal, relaxed in r²SCAN in VASP, 4 runs (1 to 2 atoms): 42 to 171 s each on 32 vCPUs (AMD EPYC, Intel Xeon).", "a perfect crystal, relaxed in PBEsol in VASP, 3 runs (1 to 2 atoms): 27 to 61 s each on 32 vCPUs (AMD EPYC).", "a perfect crystal, relaxed in RPBE in VASP, 3 runs (1 to 2 atoms): 25 to 104 s each on 32 vCPUs (AMD EPYC).", "a perfect crystal, relaxed in r²SCAN+rVV10 in VASP, 3 runs (1 to 2 atoms): 52 to 169 s each on 32 vCPUs (AMD EPYC, Intel Xeon).", "a reference gas, relaxed in r²SCAN in VASP, with its vibrations, 3 runs (2 atoms): 197 to 355 s each on 16 vCPUs (AMD EPYC, Intel Xeon).", "a reference gas, relaxed in PBEsol in VASP, with its vibrations, 3 runs (2 atoms): 142 to 195 s each on 16 vCPUs (AMD EPYC, Intel Xeon).", "a reference gas, relaxed in RPBE in VASP, with its vibrations, 3 runs (2 atoms): 90 to 153 s each on 16 vCPUs (AMD EPYC).", "a reference gas, relaxed in r²SCAN+rVV10 in VASP, with its vibrations, 3 runs (2 atoms): 550 to 829 s each on 16 vCPUs (AMD EPYC).", "single points in r²SCAN and r²SCAN+rVV10 in VASP, with Bader charges by critic2, and r²SCAN's levels on the fine mesh, 4 runs (108 to 109 atoms): 3,642 to 5,991 s each on 32 vCPUs (AMD EPYC).", "a PBEsol single point in VASP, on the coarse mesh, 4 runs (108 to 109 atoms): 600 to 1,240 s each on 16 vCPUs (AMD EPYC, Intel Xeon).", "a RPBE single point in VASP, on the coarse mesh, 4 runs (108 to 109 atoms): 748 to 1,119 s each on 16 vCPUs (AMD EPYC, Intel Xeon).", "a search for forms and paths with the learned potential PET-MAD-S 1.6, which only proposes structures (109 atoms): 1,645 s on 8 vCPUs (AMD EPYC).", "a search for forms and paths with the learned potential PET-OMat-S 1.0, which only proposes structures (109 atoms): 601 s on 8 vCPUs (AMD EPYC).", "the choice of the next runs, with any further paths from the learned potential PET-MAD-S 1.6, 12 runs: 2 to 46 s each on 4 vCPUs (AMD EPYC, Intel Xeon).", "a r²SCAN single point in VASP, to screen a proposed structure, 11 runs (109 atoms): 379 to 793 s each on 16 vCPUs (AMD EPYC, Intel Xeon).", "a r²SCAN relaxation in VASP, with the guest's force constants, 4 runs (109 atoms): 1,357 to 2,917 s each on 32 vCPUs (AMD EPYC).", "a r²SCAN search for a saddle in VASP, with the guest's force constants and a descent to its ends, 6 runs (109 atoms): 1,365 to 4,205 s each on 32 vCPUs (AMD EPYC, Intel Xeon).", "a r²SCAN search for a saddle in VASP, from an elastic band, with the guest's force constants and a descent to its ends, 3 runs (109 atoms): 1,574 to 9,332 s each on 32 vCPUs (AMD EPYC).", "PBEsol single points in VASP, with and without spin, 2 runs (109 atoms): 1,316 to 2,005 s each on 16 vCPUs (AMD EPYC, Intel Xeon)."]}